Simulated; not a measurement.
{"formula": "Ge2B2O5", "space_group": "P1", "property": "orbital make-up of the electronic states", "method": {"name": "r²SCAN, with Löwdin's projections of the states", "program": "our DFT code", "known_error": "In our tests on 61 crystals, our DFT code and VASP agreed within 0.05 eV on a centre and 1 point on a share nine times in ten, but another choice of orbitals often changes a share by 10 to 60% of itself, and typically moves a centre by 0.1 eV, or by 0.3 for an early metal's d and 0.7 for a metal's p."}, "notes": ["Our DFT code projects the states on free atoms' orbitals, made orthogonal by Löwdin's method, and our own script averages over energy, so counts and shares are approximate.", "A shell's centre is the mean energy of the middle 80% of its filled states, over all its element's atoms, and its marks are the means around their 10% and 90% points. Its count includes its share of the bonds, so a formally empty shell has one too.", "What a shell has below the lowest energy that is counted, as in the 2s bands of N, O and F, is left out, so its count can be short.", "Energies are from the valence-band top, and states are counted down to −12 eV, or −17 for Ge 4s. A shell may have gaps between its marks, so its centre is a mean and needn't be a level. Weight in a distant band can pull a mark far out, and the centre too.", "The shares of the highest filled and the lowest empty state are means over any states that are degenerate with them. Those within 0.3 eV can differ, since a flatter band nearby can outweigh that state.", "The rest of the states lies in shells that aren't named, such as most elements' outer s, or in no orbital, as between the atoms.", "The remaining notes are on the crystal's structure and ground state.", "The gap in r²SCAN is typically 20 to 30% too narrow, by our tests."], "structure": {"cell": {"a": 6.598, "b": 7.088, "c": 7.686, "alpha": 76.7, "beta": 77.34, "gamma": 72.99}, "sites": [["Ge", "1a", 0, 0, 0], ["Ge", "1a", 0.0089, 0.0048, 0.5608], ["Ge", "1a", 0.1964, 0.4767, 0.3283], ["Ge", "1a", 0.5742, 0.9686, 0.8607], ["Ge", "1a", 0.6972, 0.4609, 0.6096], ["Ge", "1a", 0.7679, 0.4244, 0.1838], ["B", "1a", 0.0496, 0.6087, 0.7993], ["B", "1a", 0.1962, 0.2749, 0.699], ["B", "1a", 0.2046, 0.3166, 0.0078], ["B", "1a", 0.5095, 0.8182, 0.4039], ["B", "1a", 0.5388, 0.1186, 0.1699], ["B", "1a", 0.5529, 0.1175, 0.4889], ["O", "1a", 0.0129, 0.235, 0.0799], ["O", "1a", 0.0551, 0.1361, 0.7403], ["O", "1a", 0.0743, 0.4855, 0.6781], ["O", "1a", 0.1238, 0.5327, 0.96], ["O", "1a", 0.3227, 0.229, 0.8467], ["O", "1a", 0.3331, 0.2558, 0.521], ["O", "1a", 0.3383, 0.2793, 0.1468], ["O", "1a", 0.4924, 0.9245, 0.2339], ["O", "1a", 0.5086, 0.62, 0.4498], ["O", "1a", 0.542, 0.9111, 0.531], ["O", "1a", 0.6438, 0.1731, 0.2977], ["O", "1a", 0.6868, 0.1083, 0.9946], ["O", "1a", 0.686, 0.139, 0.6125], ["O", "1a", 0.9134, 0.4036, 0.3877], ["O", "1a", 0.9455, 0.8077, 0.7632]], "relaxed_in": "r²SCAN", "starting_structure": "a guess, made by putting other elements into another crystal's structure, and relaxing or resizing it with learned potentials"}, "values": {"filled_shells": {"Ge 4s": {"electrons_per_atom": 1.6, "centre_eV": -4.63, "lower_mark_eV": -9.1, "upper_mark_eV": -0.3}, "Ge 4p": {"electrons_per_atom": 1.2, "centre_eV": -3.25, "lower_mark_eV": -6.9, "upper_mark_eV": -0.4}, "B 2p": {"electrons_per_atom": 1.1, "centre_eV": -6.52, "lower_mark_eV": -9.1, "upper_mark_eV": -3.6}, "O 2p": {"electrons_per_atom": 4.9, "centre_eV": -4.49, "lower_mark_eV": -8.7, "upper_mark_eV": -1.6}}, "shares_within_0.3_eV_of_the_valence_band_top_percent": {"O 2p": 44, "Ge 4s": 33, "Ge 4p": 21, "B 2p": 1, "the rest": 2}, "shares_within_0.3_eV_of_the_conduction_band_bottom_percent": {"Ge 4p": 74, "O 2p": 9, "B 2p": 2, "Ge 4s": 2, "the rest": 14}, "shares_of_the_highest_filled_state_percent": {"O 2p": 46, "Ge 4s": 33, "Ge 4p": 19, "B 2p": 1, "the rest": 2}, "shares_of_the_lowest_empty_state_percent": {"Ge 4p": 74, "O 2p": 8, "B 2p": 2, "Ge 4s": 2, "the rest": 14}}, "ground_state": {"method": "r²SCAN", "program": "our DFT code", "energy_above_hull_meV_per_atom": 100, "magnetic_order": "none"}, "run_times": {"this_property": ["Our DFT code, r²SCAN single point with density of states (27 atoms, 4×4×4 k-mesh, 648-point k-mesh for the density of states): 2.3 min on 16 vCPUs (AMD EPYC)."]}}